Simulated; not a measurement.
{"property": "local vibrational modes of a defect", "host": "β-Si₃N₄", "formula": "Si3N4", "defect": "C on a site of Si paired with Ti on a site of Si", "symbol": "C_Si–Ti_Si", "charge": "0", "space_group_of_the_host": "P6_3/m", "series": ["Local modes of C on a site of Si paired with another defect, in β-Si₃N₄", "Local modes of C_Si–Ti_Si in β-Si₃N₄, by charge", "Local modes of C_Si–Ti_Si(0) across hosts"], "method": "Every value is calculated by DFT, and not measured, in the plane-wave PAW program VASP 6.6.1, and is in the meta-GGA r²SCAN unless it's under another method's name. The cell has 84 sites, on the lattice of r²SCAN in our DFT code, with one mean-value k-point, a cutoff of 500 eV and the PAW files C_GW_new, N_GW_new, Si and Ti_sv_GW. Each run began with a rough one in PBEsol. The form and spin that it starts from were the lowest at this charge in HSE06, in a search of many sites, shapes and spins in our DFT code, on an earlier build, in which this charge is stable for some Fermi levels. That leaves out states whose carrier spreads into the host's bands. Such a search misses a lower form in about 4% of cases. r²SCAN relaxed that start, and moved the light atom (C#1) by ±0.02 Å along three axes. The other force constants began as the perfect supercell's in r²SCAN, with guessed springs for new bonds. Those that a local mode needs were then calculated, by further moves along it, until at least 95% of it lay along calculated moves. That analysis is by our own code. To compare methods, the screened hybrid HSE06 and the GGAs PBEsol and RPBE were each set to relax the defect in that cell, and to move it there along the highest of those modes, up to three (only the highest of a degenerate set), allowing for a small change in their shape. All keep that one lattice. Each method's own would change its values. There is no dispersion term, spin–orbit coupling, temperature or zero-point expansion of the lattice.", "lab_check": "For modes of heavier atoms, r²SCAN passed a check against 45 measured lines in semiconductors, with none in an oxide. It found no mode for one. Its harmonic values of the rest were 2.0% off on average and 9% at worst, and its changes between defects in one host were 8% off, with the right sign in 269 of the 270 that were over 3%. HSE06 was about 2% off, and PBEsol and RPBE 3 to 4% too low. Over both H and heavier atoms, 45 isotope shifts were 4.6% off. Most of the measured lines were read in abstracts, reviews and tables, and no mode in a gap of the host's bands was among them.", "known_error": "In 95 defects in oxides, nitrides and other crystals with wide gaps, a cell of about twice this size changed local modes by 0.5% on average and 2.6% at most, but for one that relaxed otherwise. A 2×2×2 k-mesh changed those of about 120 defects by 0.2% on average and 3% at most. Harder PAW files at 950 eV changed 115 defects' modes by 0.5% on average and 7% at most. Moving every atom changed three defects' by at most 0.2%. A mode near a band's edge can count as local in one cell and not in another, and one can be missed if it's weakly localised, above all in a gap, or if it lies mostly on a displaced neighbour. Under 1,000 cm⁻¹ HSE06's values, which come from its forces, are now and then rough. ", "definitions": "A local mode here lies outside the perfect crystal's phonon bands (over 1% above their top, or in a gap and 2.5% clear of them), and has at least 30% of its kinetic energy on the light atoms and their neighbours. The defect's other atoms may have modes of their own, which are given apart, and only where they were calculated and lie over 2% above the bands. The point group is that of the atoms within about 3 Å of the defect, to 0.05 Å. Modes that it makes degenerate are given as one, at their mean, since the cell's shape and its k-points can split them, and can lower the point group too. Wavenumbers are harmonic unless they're called anharmonic, and are for each element's commonest isotope. Whether a mode shows in infrared absorption or Raman scattering isn't calculated. A light atom's force constants and own wavenumbers are with every other atom held, along its three principal axes, and aren't lines of a spectrum. Its quartiles are those of the wavenumbers among which its kinetic energy along that axis is shared once all atoms move. Inside the host's bands these are rough, since they rest mostly on the perfect crystal's force constants, and are no sharp lines. A small v is a vacancy.", "structure_in_r²SCAN": {"shape": "One Ti lies on a 4-fold site of Si, with 4 N at 1.87 to 1.91 Å. One C lies on a 4-fold site of Si, with 4 N at 1.47 to 1.56 Å. Those two atoms are 3.04 Å apart.", "point_group": "Cs", "atoms_Å": {"C#1": "0.000 0.000 0.000", "N#2": "1.166 -0.898 -0.005", "N#3": "-1.246 -0.870 0.003", "N#4": "0.013 0.879 1.282", "N#5": "0.027 0.877 -1.285", "Ti#6": "3.014 -0.399 -0.008", "Si#7": "-0.130 2.637 1.394"}, "largest_force_left_eV/Å": 0.009}, "electrons_in_r²SCAN": {"net_spin_μB": 0, "least_gap_within_one_spin_at_the_k_point_eV": 3.16, "energies_of_other_net_spins_above_it_unrelaxed_eV": {"2 μB": 3.34}}, "top_of_the_host's_phonon_bands_in_r²SCAN": "1121 cm⁻¹, from the force constants of a perfect cell of 168 sites. Those lack the long-range field of the longest longitudinal optical waves, which may lie higher, or in a gap. Without that field a gap among the optical bands can also close, and a mode in it then isn't listed.", "local_modes": [{"r²SCAN_wavenumber_cm⁻¹": 763, "degeneracy": 1, "lies": "in the gap between the host's phonon bands, from 735 to 854 cm⁻¹, but so near them that the longest longitudinal optical waves, which the cell lacks, may reach it", "shares_of_its_kinetic_energy": {"N#2": 0.23, "C#1": 0.18, "N#3": 0.09, "N#4": 0.07, "N#5": 0.05, "Ti#6": 0.04, "Si#7": 0.02}, "moves_for_a_longest_of_1": {"C#1": "0.85 -0.41 0.14", "N#2": "0.96 -0.26 -0.03", "N#3": "0.15 0.61 0.02", "N#4": "-0.34 -0.42 -0.04", "N#5": "-0.33 -0.33 -0.11", "Ti#6": "-0.22 -0.07 0.00", "Si#7": "0.01 0.21 0.08"}, "changes_of_bonds_with_those_moves": {"C#1–N#4": -0.17, "C#1–N#5": 0.24}, "isotopes_in_r²SCAN": [{"change": "¹³C in place of ¹²C at C#1", "wavenumber_cm⁻¹": 755, "shift_cm⁻¹": -7.5}, {"change": "¹⁵N in place of ¹⁴N at N#2", "wavenumber_cm⁻¹": 758, "shift_cm⁻¹": -5.2}], "by_method_cm⁻¹": {"r²SCAN": 763, "HSE06": 770, "PBEsol": 750, "RPBE": 749}, "methods'_range_as_%_of_their_mean": 2.6}, {"r²SCAN_wavenumber_cm⁻¹": 758, "degeneracy": 1, "lies": "in the gap between the host's phonon bands, from 735 to 854 cm⁻¹, but so near them that the longest longitudinal optical waves, which the cell lacks, may reach it", "motion": "It's mostly a motion of other atoms, with under a tenth of its kinetic energy on C#1.", "shares_of_its_kinetic_energy": {"N#4": 0.23, "N#5": 0.17, "N#2": 0.07, "N#3": 0.07, "Si#7": 0.07, "C#1": 0.03}, "moves_for_a_longest_of_1": {"C#1": "0.14 -0.37 -0.08", "N#2": "-0.09 0.57 0.03", "N#3": "0.49 0.26 -0.03", "N#4": "-0.04 0.49 0.87", "N#5": "-0.05 0.43 -0.73", "Si#7": "0.02 -0.22 -0.32"}, "changes_of_bonds_with_those_moves": {"C#1–N#2": -0.75, "C#1–N#3": -0.65, "C#1–N#4": 1.27, "C#1–N#5": 0.98}, "isotopes_in_r²SCAN": [{"change": "¹³C in place of ¹²C at C#1", "no_value": "It then mixes with other modes, or no longer counts as local."}], "by_method_cm⁻¹": {"r²SCAN": 758, "HSE06": 785, "PBEsol": 772, "RPBE": 768}, "methods'_range_as_%_of_their_mean": 3.6}], "light_atoms_in_r²SCAN": [{"atom": "C#1", "neighbours_Å": {"N#2": 1.471, "N#3": 1.52, "N#4": 1.554, "N#5": 1.556}, "principal_axes": [{"axis": "-0.94 0.35 -0.03", "force_constant_eV/Å²": 27.8, "own_wavenumber_cm⁻¹": 794, "quartiles_cm⁻¹": [760, 830, 880]}, {"axis": "0.27 0.77 0.58", "force_constant_eV/Å²": 25.9, "own_wavenumber_cm⁻¹": 767, "quartiles_cm⁻¹": [680, 740, 890]}, {"axis": "-0.23 -0.53 0.81", "force_constant_eV/Å²": 25.6, "own_wavenumber_cm⁻¹": 762, "quartiles_cm⁻¹": [680, 740, 870]}]}], "bonds_by_method_Å": {"mean from C#1 to N#2 and N#3": {"r²SCAN": 1.496, "HSE06": 1.493, "PBEsol": 1.49, "RPBE": 1.493}}, "host_crystal": {"primitive_cell_Å": ["0.0000 0.0000 -2.9061", "3.8027 -6.5865 0.0000", "-7.6055 0.0000 0.0000"], "supercell_matrices": {"84 sites": [[2, 1, 0], [2, -1, -1], [-2, 0, -1]]}}, "run_times": ["r²SCAN relaxation, force constants and local modes, in VASP, in the small cell (84 atoms): 1,948 s on 16 vCPUs (Intel Xeon).", "HSE06 relaxation and displacements, in VASP, in the small cell (84 atoms): 2,042 s on 16 vCPUs (AMD EPYC).", "PBEsol relaxation and displacements, in VASP, in the small cell (84 atoms): 344 s on 16 vCPUs (Intel Xeon).", "RPBE relaxation and displacements, in VASP, in the small cell (84 atoms): 305 s on 16 vCPUs (Intel Xeon).", "r²SCAN single point at another spin, in VASP, in the small cell (84 atoms): 123 s on 16 vCPUs (AMD EPYC)."]}